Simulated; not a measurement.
{"series": "The slip by 1/6[1 1 -2] on (1 1 1), in the glide set in zinc-blende GaP, by normal strain", "what_changes": "the normal strain", "about": "These values are gathered from the members' own records, and the series may have further members that aren't given here. A pair of members is compared in the methods that have both. The methods disagree on it if two put it in opposite orders, each by more than any stated margin, and it's otherwise too close to tell if one is within that margin. Signs are counted likewise. A percentage is null where the mean size is within the margin. Agreement between methods doesn't show that they're right.", "quantities": [{"quantity": "the highest energy on the straight path, in mJ/m²", "methods_and_checks": [{"for": ["−3% of normal strain", "+3% of normal strain"], "about": "r²SCAN relaxed a member in the DFT code, with plane waves and PAW, and any other functional is a single point on that structure, scaled to its own volume but for HSE06 and TASK. The strain lies along the normal, with the plane's lattice held. Every functional's energy is at r²SCAN's constant normal stress, and counts the work done against that, which is most of the strain's effect, so their agreement on it says little. The energy of slip hasn't been checked against measurements. The effect of strain or of carriers hasn't been checked against measurements."}, {"for": ["none"], "about": "r²SCAN relaxed a member in the DFT code, with plane waves and PAW, and any other functional is a single point on that structure, scaled to its own volume but for HSE06 and TASK. The energy of slip hasn't been checked against measurements."}], "members": [{"member": "−3% of normal strain", "r2SCAN": 1582.0, "HSE06": 1594.0, "PBEsol": 1563.0, "LDA": 1631.0}, {"member": "none", "r2SCAN": 1437.0, "HSE06": 1447.0, "PBEsol": 1412.0, "LDA": 1479.0}, {"member": "+3% of normal strain", "r2SCAN": 1322.0, "HSE06": 1331.0, "PBEsol": 1291.0, "LDA": 1356.0}], "agreement": {"margin": 5.0, "all methods": {"on_each_member's_sign": {"agree": 3, "disagree": 0}, "on_each_pair's_order": {"agree": 3, "disagree": 0}}, "HSE06 against r2SCAN": {"on_each_member's_sign": {"agree": 3, "disagree": 0}, "on_each_pair's_order": {"agree": 3, "disagree": 0}, "mean_difference": 10.3, "mean_absolute_difference_as_percent_of_the_mean_size": 0.7, "mean_absolute_difference_in_changes_between_members_as_percent_of_their_mean_size": 1.2}, "PBEsol against r2SCAN": {"on_each_member's_sign": {"agree": 3, "disagree": 0}, "on_each_pair's_order": {"agree": 3, "disagree": 0}, "mean_difference": -25.0, "mean_absolute_difference_as_percent_of_the_mean_size": 1.7, "mean_absolute_difference_in_changes_between_members_as_percent_of_their_mean_size": 4.6}, "LDA against r2SCAN": {"on_each_member's_sign": {"agree": 3, "disagree": 0}, "on_each_pair's_order": {"agree": 3, "disagree": 0}, "mean_difference": 41.7, "mean_absolute_difference_as_percent_of_the_mean_size": 2.9, "mean_absolute_difference_in_changes_between_members_as_percent_of_their_mean_size": 5.8}}}]}